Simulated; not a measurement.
{"material": "P6₃/mcm Nb₅N₆(0001) on P4₂/mnm TiO₂(101)", "family": "metals on semiconductors and insulators", "design": {"substrate": "TiO2", "film": "Nb5N6", "fit": 1}, "method": "One abrupt interface between two stoichiometric slabs in vacuum, at 0 K, with the film strained to the substrate. Indices are on the axes of each space group's standard setting. Each crystal was relaxed beforehand in r²SCAN+rVV10 in VASP. The learned potential PET-MAD ranked its faces and endings, and with D3 chose the arrangement, and but for magnetic metals and some other magnets set the film's thinning and inner displacements and each slab's far face, which DFT holds as they are. r²SCAN+rVV10 in our DFT code (PAW, 480 eV, dipole correction) relaxed up to 6 Å on each side of the interface, and the same atoms of each slab alone, for up to three pairs of endings. The values are those of the pair with the highest work of separation less the cost of its two cuts, which is the potential's less what the bare slabs gain in DFT. Band edges are those of the unstrained bulk crystals in HSE06, plus any spin–orbit shift from r²SCAN in VASP, lined up by the atoms' potentials in each slab's middle, and followed to the interface along any field there.", "check_against_measurements": {"summary": "The barriers were compared with published measurements on 249 pairs, whatever face was measured and with a pair's two barriers related by its measured gap, and were 0.45 eV off for electrons and 0.53 for holes (root mean square), with the largest misses on wide gaps. Their differences between two substrates under one metal beat predicting none, though for electrons only narrowly without the gaps of over 5 eV, but those between two metals on one substrate didn't: they were 0.44 eV off against 0.38, though 70% of those measured at 0.2 eV or more had the right sign. The works were compared with those of 62 pairs, mostly from liquid drops on ceramics or glass and then raised by 28% (the median by which the solid metals' calculated surface energies exceed their liquids' measured surface tensions), and were 0.76 J/m² too high on average, most of all on nitrides, SiC and diamond, and their differences were worse than predicting none (1.04 against 0.54 J/m²). The dipole is unchecked. Where two metals' barriers were calculated to differ by 0.65 eV or more, the measured difference was typically a third of that, so a ranking of metals is the calculation's, and may not hold in real contacts. The 25 electron barriers that were calculated at 0.6 eV or less, with 1.5 eV or more for holes, were 0.5 eV too low on average. About a fifth of the library was added after this comparison: most of its magnets, ordered alloys and semimetals, every crystal of over 24 atoms, and those with Pr, Nd or a noble gas. Eleven electron barriers with those metals, seven of them Cr's, were then 0.77 eV off, or 0.43 without Cr on BN, which was 2.2 eV too low. Three more were stopped unfinished.", "properties": {"electron barrier": {"bar": "missed, with an error in a change of substrate of 0.63 eV, against a bar of 0.40 and 1.31 for predicting no change", "least_change_taken_as_resolved": "0.65 eV"}, "hole barrier": {"bar": "missed, with an error in a change of substrate of 0.80 eV, against a bar of 0.40 and 1.71 for predicting no change", "least_change_taken_as_resolved": "0.8 eV"}}, "failed": {"a barrier's change between two metals on one substrate": "an error of 0.44 eV, against a bar of 0.40 and 0.38 for predicting no change", "work of separation": "an error in a change of 1.04 J/m², against a bar of 0.45 and 0.54 for predicting no change"}}, "known_limit": "Against measurements of liquid metals on crystals with a gap, this method's works of separation did worse than predicting no change. They are those of ideal, clean faces, and can be many times the measured ones, above all on diamond, SiC and nitrides.", "warnings": ["Nothing tests how far the two crystals would react in time, or whether this interface could be grown. Other faces, endings or oxygen contents can give very different values."], "caution": "Some of these results are doubtful; see the notes after them.", "substrate": {"formula": "TiO2", "space_group": "P4_2/mnm", "lattice_lengths_A": [4.587, 4.587, 2.957], "face": "(101)", "cells_in_the_ending": 1, "outer_planes_before_relaxing": "O₂, Ti₂ at 0.8 Å, O₂ at 1.5 Å, O₂ at 2.5 Å", "on_the_relaxed_bare_face": "each element's outermost atom lies at a depth of 0.0 Å for O and 0.8 Å for Ti", "hse06_gap_eV": 3.37, "r2scan_rvv10_gap_without_spin_orbit_coupling_eV": 2.21, "spin_orbit_coupling_included": false, "bare_ionisation_energy_eV": 7.54, "bare_electron_affinity_eV": 4.17}, "film": {"formula": "Nb5N6", "space_group": "P6_3/mcm", "lattice_lengths_A": [5.2, 5.2, 10.387], "face": "(0001)", "cells_in_the_ending": 1, "outer_planes_before_relaxing": "Nb, N₃ at 1.3 Å, Nb₃ at 2.6 Å (the cut goes through a plane of Nb₂, and leaves it partly filled, with Nb)", "on_the_relaxed_bare_face": "each element's outermost atom lies at a depth of 0.0 Å for Nb and 0.9 Å for N", "note": "The lattice lengths are the unstrained crystal's, and the bare levels the strained film's.", "bare_work_function_eV": 3.44}, "fit": "2 cells of Nb₅N₆(0001) on 2 of TiO₂(101), with [11-20] along [10-1], in 50.1 Å² and 162 atoms; the film is strained by +5.0% and +1.9% in the plane and −2.2% along its normal", "values": {"electron_barrier_eV": 0.45, "hole_barrier_eV": 2.93, "work_of_separation_J_per_m2": 2.33, "shortest_distance_across_A": 2.09, "interface_dipole_eV": -1.18}, "standard_errors": {"electron_barrier_eV": 0.2, "hole_barrier_eV": 0.2, "interface_dipole_eV": 0.2}, "definitions": {"electron_barrier_eV": "The substrate's conduction edge less the Fermi level.", "hole_barrier_eV": "The Fermi level less the substrate's valence edge.", "work_of_separation_J_per_m2": "The energy to part the interface into two relaxed slabs, with the film still strained.", "shortest_distance_across_A": "The shortest distance between an atom of the substrate and one of the film.", "interface_dipole_eV": "How far joining raises the film's levels against the substrate's, from where a common vacuum level puts them.", "standard_errors": "Rough allowances for tied endings, a field in a slab, charge in r²SCAN's bands or a semimetal's gap on the k-mesh. They aren't statistical, and leave out the method's own error."}, "search": ["the learned potential PET-MAD, with D3's dispersion, relaxed 32 placings, and has a work of separation of 2.58 J/m² for this one", "TiO₂ ends, before relaxing and in one cell of its face, in O₂, Ti₂ at 0.8 Å, O₂ at 1.5 Å, O₂ at 2.5 Å", "Nb₅N₆ ends, before relaxing and in one cell of its face, in Nb, N₃ at 1.3 Å, Nb₃ at 2.6 Å (the cut goes through a plane of Nb₂, and leaves it partly filled, with Nb)"], "other_endings": [], "bonding": "shortest distance across 2.09 Å (Nb–O, the film's atom first); contacts within 1.17 times their covalent radii and 0.7 Å of both atoms' shortest: Nb–O 8.0 per nm² at 2.09–2.14 Å", "structure": {"cell_A": [[0.0, 5.458, 0.0], [-9.175, 0.0, 0.0], [0.0, 0.0, 50.4]], "symbols": "O O Ti Ti O O O O Ti Ti O O O O Ti Ti O O O O Ti Ti O O O O Ti Ti O O O O Ti Ti O O O O Ti Ti O O O O Ti Ti O O O O Ti Ti O O O O Ti Ti O O O O Ti Ti O O O O Ti Ti O O O O Ti Ti O O O O Ti Ti O O O O Ti Ti O O O O Ti Ti O O Nb N N N Nb Nb Nb N N N Nb Nb N N N Nb Nb Nb N N N Nb Nb N N N Nb Nb Nb N N N Nb Nb N N N Nb Nb Nb N N N Nb Nb N N N Nb Nb Nb N N N Nb Nb N N N Nb Nb Nb N N N Nb", "substrate_atoms": 96, "positions_from_the_learned_potential_A": [[-3.26, 4.52, 7.57], [-3.63, 1.8, 7.57], [-4.36, 0.34, 8.37], [-2.52, 3.07, 8.37], [-1.39, 1.43, 9.01], [-0.9, 4.16, 9.01], [-3.22, 2.94, 10.05], [-3.66, 0.21, 10.05], [-4.69, 4.09, 10.72], [-2.19, 1.36, 10.73], [-1.38, 5.3, 11.52], [-0.91, 2.57, 11.52], [-3.18, 1.35, 12.48], [-3.7, 4.08, 12.49], [-4.59, 2.55, 13.25], [-2.29, 5.28, 13.25], [-1.4, 3.73, 14.01], [-0.9, 1.0, 14.01], [-3.19, 5.24, 14.98], [-3.69, 2.51, 14.98], [-4.59, 0.95, 15.74], [-2.29, 3.68, 15.74], [-1.4, 2.12, 16.49], [-0.9, 4.85, 16.49], [-3.19, 3.63, 17.47], [-3.69, 0.91, 17.47], [-4.59, 4.81, 18.22], [-2.29, 2.08, 18.22], [-1.4, 0.52, 18.98], [-0.9, 3.25, 18.98], [-3.19, 2.03, 19.95], [-3.69, 4.76, 19.95], [-4.59, 3.2, 20.71], [-2.29, 0.48, 20.71], [-1.38, 4.38, 21.53], [-0.88, 1.63, 21.55], [-3.2, 0.46, 22.48], [-3.69, 3.18, 22.49], [-4.55, 1.65, 23.15], [-2.34, 4.38, 23.15], [-1.34, 2.8, 23.93], [-0.93, 0.05, 24.05], [-3.21, 4.26, 24.99], [-3.68, 1.53, 24.99], [-4.66, 5.37, 25.47], [-2.22, 2.64, 25.47], [-1.36, 1.33, 26.53], [-1.03, 3.88, 26.57], [-7.84, 4.52, 7.57], [-8.21, 1.8, 7.57], [-8.95, 0.34, 8.37], [-7.11, 3.07, 8.37], [-5.98, 1.43, 9.01], [-5.49, 4.16, 9.01], [-7.81, 2.94, 10.05], [-8.25, 0.21, 10.05], [-0.11, 4.09, 10.72], [-6.77, 1.36, 10.73], [-5.97, 5.3, 11.52], [-5.5, 2.57, 11.52], [-7.77, 1.35, 12.48], [-8.28, 4.08, 12.49], [0.0, 2.55, 13.25], [-6.88, 5.28, 13.25], [-5.98, 3.73, 14.01], [-5.49, 1.0, 14.01], [-7.78, 5.24, 14.98], [-8.28, 2.51, 14.98], [0.0, 0.95, 15.74], [-6.88, 3.68, 15.74], [-5.98, 2.12, 16.49], [-5.49, 4.85, 16.49], [-7.78, 3.63, 17.47], [-8.28, 0.91, 17.47], [0.0, 4.81, 18.22], [-6.88, 2.08, 18.22], [-5.98, 0.52, 18.98], [-5.49, 3.25, 18.98], [-7.78, 2.03, 19.95], [-8.28, 4.76, 19.95], [0.0, 3.2, 20.71], [-6.88, 0.48, 20.71], [-6.01, 4.36, 21.55], [-5.5, 1.65, 21.53], [-7.79, 0.42, 22.51], [-8.26, 3.15, 22.51], [-9.1, 1.59, 23.2], [-6.96, 4.32, 23.2], [-5.96, 2.78, 24.05], [-5.54, 0.07, 23.93], [-7.83, 4.23, 25.14], [-8.23, 1.5, 25.15], [-0.14, 5.33, 25.66], [-6.74, 2.6, 25.66], [-5.85, 1.15, 26.57], [-5.53, 4.06, 26.52], [-5.73, 5.25, 42.83], [-5.71, 3.51, 42.0], [-4.26, 0.67, 41.99], [-7.21, 0.65, 41.99], [-4.13, 4.3, 40.67], [-7.31, 4.28, 40.67], [-5.74, 1.69, 40.68], [-7.24, 0.63, 39.39], [-5.7, 3.47, 39.38], [-4.26, 0.72, 39.38], [-4.23, 2.51, 38.15], [-5.72, 5.26, 38.13], [-7.26, 4.4, 36.91], [-4.26, 4.29, 36.91], [-5.69, 1.58, 36.91], [-5.78, 3.41, 35.6], [-7.27, 0.75, 35.6], [-4.17, 0.67, 35.6], [-4.26, 4.29, 34.29], [-5.69, 1.58, 34.29], [-7.26, 4.41, 34.3], [-5.72, 5.25, 33.07], [-4.22, 2.5, 33.05], [-5.69, 3.47, 31.84], [-4.26, 0.72, 31.8], [-7.24, 0.63, 31.83], [-4.15, 4.3, 30.5], [-7.31, 4.28, 30.54], [-5.75, 1.68, 30.5], [-7.23, 0.63, 29.23], [-5.75, 3.53, 29.27], [-4.32, 0.61, 29.19], [-5.79, 5.25, 28.23], [-1.14, 2.52, 42.83], [-1.12, 0.79, 42.0], [-8.85, 3.4, 41.99], [-2.62, 3.38, 41.99], [-8.71, 1.57, 40.67], [-2.73, 1.55, 40.67], [-1.15, 4.42, 40.68], [-2.65, 3.36, 39.39], [-1.11, 0.74, 39.38], [-8.85, 3.45, 39.38], [-8.81, 5.24, 38.15], [-1.13, 2.53, 38.13], [-2.67, 1.67, 36.91], [-8.85, 1.56, 36.91], [-1.11, 4.31, 36.91], [-1.19, 0.68, 35.6], [-2.69, 3.48, 35.6], [-8.76, 3.4, 35.6], [-8.85, 1.56, 34.29], [-1.1, 4.3, 34.29], [-2.67, 1.68, 34.3], [-1.14, 2.52, 33.06], [-8.82, 5.24, 33.06], [-1.12, 0.74, 31.85], [-8.86, 3.46, 31.83], [-2.66, 3.35, 31.8], [-8.73, 1.58, 30.54], [-2.71, 1.55, 30.51], [-1.15, 4.41, 30.51], [-2.57, 3.33, 29.19], [-1.11, 0.8, 29.28], [-8.84, 3.38, 29.24], [-1.09, 2.52, 28.23]], "relaxed_positions_A": [[-3.26, 4.52, 7.57], [-3.63, 1.8, 7.57], [-4.36, 0.34, 8.37], [-2.52, 3.07, 8.37], [-1.39, 1.43, 9.01], [-0.9, 4.16, 9.01], [-3.22, 2.94, 10.05], [-3.66, 0.21, 10.05], [-4.69, 4.09, 10.72], [-2.19, 1.36, 10.73], [-1.38, 5.3, 11.52], [-0.91, 2.57, 11.52], [-3.18, 1.35, 12.48], [-3.7, 4.08, 12.49], [-4.59, 2.55, 13.25], [-2.29, 5.28, 13.25], [-1.4, 3.73, 14.01], [-0.9, 1.0, 14.01], [-3.19, 5.24, 14.98], [-3.69, 2.51, 14.98], [-4.59, 0.95, 15.74], [-2.29, 3.68, 15.74], [-1.4, 2.12, 16.49], [-0.9, 4.85, 16.49], [-3.19, 3.63, 17.47], [-3.69, 0.91, 17.47], [-4.59, 4.81, 18.22], [-2.29, 2.08, 18.22], [-1.4, 0.52, 18.98], [-0.9, 3.25, 18.98], [-3.19, 2.03, 19.95], [-3.69, 4.76, 19.95], [-4.59, 3.2, 20.71], [-2.29, 0.48, 20.71], [-1.38, 4.37, 21.51], [-0.88, 1.63, 21.52], [-3.21, 0.45, 22.47], [-3.67, 3.17, 22.47], [-4.55, 1.65, 23.14], [-2.33, 4.37, 23.14], [-1.35, 2.78, 23.93], [-0.94, 0.05, 24.05], [-3.2, 4.25, 25.0], [-3.68, 1.52, 25.0], [-4.66, 5.36, 25.47], [-2.22, 2.63, 25.47], [-1.34, 1.34, 26.55], [-1.03, 3.89, 26.59], [-7.84, 4.52, 7.57], [-8.21, 1.8, 7.57], [-8.95, 0.34, 8.37], [-7.11, 3.07, 8.37], [-5.98, 1.43, 9.01], [-5.49, 4.16, 9.01], [-7.81, 2.94, 10.05], [-8.25, 0.21, 10.05], [-0.11, 4.09, 10.72], [-6.77, 1.36, 10.73], [-5.97, 5.3, 11.52], [-5.5, 2.57, 11.52], [-7.77, 1.35, 12.48], [-8.28, 4.08, 12.49], [0.0, 2.55, 13.25], [-6.88, 5.28, 13.25], [-5.98, 3.73, 14.01], [-5.49, 1.0, 14.01], [-7.78, 5.24, 14.98], [-8.28, 2.51, 14.98], [0.0, 0.95, 15.74], [-6.88, 3.68, 15.74], [-5.98, 2.12, 16.49], [-5.49, 4.85, 16.49], [-7.78, 3.63, 17.47], [-8.28, 0.91, 17.47], [0.0, 4.81, 18.22], [-6.88, 2.08, 18.22], [-5.98, 0.52, 18.98], [-5.49, 3.25, 18.98], [-7.78, 2.03, 19.95], [-8.28, 4.76, 19.95], [0.0, 3.2, 20.71], [-6.88, 0.48, 20.71], [-6.0, 4.36, 21.52], [-5.5, 1.65, 21.51], [-7.81, 0.4, 22.5], [-8.25, 3.13, 22.5], [-9.11, 1.58, 23.19], [-6.95, 4.31, 23.19], [-5.94, 2.78, 24.04], [-5.53, 0.05, 23.92], [-7.84, 4.23, 25.12], [-8.22, 1.5, 25.12], [-0.14, 5.31, 25.66], [-6.74, 2.58, 25.66], [-5.85, 1.16, 26.58], [-5.55, 4.07, 26.55], [-5.73, 5.27, 42.85], [-5.71, 3.53, 42.02], [-4.26, 0.69, 42.01], [-7.21, 0.67, 42.01], [-4.13, 4.32, 40.69], [-7.31, 4.3, 40.68], [-5.74, 1.71, 40.7], [-7.24, 0.64, 39.4], [-5.7, 3.49, 39.4], [-4.26, 0.73, 39.4], [-4.22, 2.53, 38.17], [-5.72, 5.27, 38.15], [-7.26, 4.42, 36.92], [-4.26, 4.31, 36.92], [-5.69, 1.6, 36.92], [-5.77, 3.42, 35.62], [-7.27, 0.76, 35.62], [-4.17, 0.68, 35.62], [-4.26, 4.31, 34.31], [-5.69, 1.59, 34.31], [-7.26, 4.43, 34.31], [-5.71, 5.26, 32.97], [-4.22, 2.53, 33.13], [-5.7, 3.47, 31.87], [-4.24, 0.74, 31.84], [-7.25, 0.66, 31.86], [-4.14, 4.33, 30.53], [-7.31, 4.3, 30.56], [-5.76, 1.72, 30.53], [-7.21, 0.65, 29.28], [-5.74, 3.56, 29.31], [-4.32, 0.65, 29.24], [-5.78, 5.28, 28.25], [-1.14, 2.54, 42.85], [-1.12, 0.8, 42.02], [-8.85, 3.41, 42.01], [-2.62, 3.4, 42.01], [-8.71, 1.59, 40.69], [-2.72, 1.57, 40.68], [-1.15, 4.44, 40.7], [-2.65, 3.37, 39.4], [-1.11, 0.76, 39.4], [-8.84, 3.46, 39.4], [-8.81, 5.25, 38.17], [-1.13, 2.54, 38.15], [-2.67, 1.69, 36.92], [-8.85, 1.58, 36.92], [-1.11, 4.33, 36.92], [-1.19, 0.69, 35.62], [-2.68, 3.49, 35.62], [-8.76, 3.41, 35.62], [-8.85, 1.58, 34.31], [-1.1, 4.32, 34.31], [-2.67, 1.7, 34.31], [-1.14, 2.52, 32.97], [-8.81, 5.26, 33.14], [-1.12, 0.74, 31.87], [-8.83, 3.47, 31.87], [-2.67, 3.38, 31.84], [-8.72, 1.61, 30.57], [-2.72, 1.56, 30.53], [-1.16, 4.44, 30.53], [-2.57, 3.34, 29.23], [-1.1, 0.83, 29.31], [-8.85, 3.41, 29.28], [-1.09, 2.54, 28.25]], "largest_force_eV_per_A": 0.063}, "notes_on_the_results": {"warnings": ["The Fermi level has reached r²SCAN's own conduction band, whose carriers hold it back, so the barriers are less sure. The edges are read just behind the relaxed atoms."]}, "run_times": ["structure search with the learned potential PET-MAD and D3 (162 atoms): 273 s on 16 vCPUs (Intel Xeon).", "r²SCAN+rVV10 potentials and edges of a bulk crystal in our DFT code (6 atoms): 4 s on 16 vCPUs (AMD EPYC).", "HSE06 band edges of a bulk crystal in our DFT code (6 atoms): 6 s on 16 vCPUs (AMD EPYC).", "r²SCAN+rVV10 relaxation of a slab in our DFT code, 2 runs (96 to 162 atoms): 94 to 710 s each on 16 vCPUs (Intel Xeon).", "r²SCAN+rVV10 single point of a slab in our DFT code, 2 runs (96 to 162 atoms): 109 to 584 s each on 16 vCPUs (Intel Xeon).", "r²SCAN+rVV10 relaxation of a slab in our DFT code (66 atoms): 419 s on 16 vCPUs (Intel Xeon).", "r²SCAN+rVV10 single point of a slab in our DFT code (66 atoms): 231 s on 16 vCPUs (Intel Xeon)."]}